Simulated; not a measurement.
{"title": "Ordered monolayers of R–PO(OH)₂ (R = butyl) on bare rutile GeO₂(110)", "method": "Plane-wave PAW DFT in VASP 6.6.1, at 0 K with no vibrations. rev-vdW-DF2 relaxed the structures, and r²SCAN+rVV10, optB88-vdW and BEEF-vdW are single points on those. The three vdW-DFs use VASP's recommended PAW datasets at 500 eV, and r²SCAN+rVV10 harder ones at 600 eV. The single points have real-space projectors, a dipole correction and on a metal a finer mesh of k-points than the relaxations. Smearing is Gaussian, of 0.15 eV on a metal and otherwise 0.03, and energies are extrapolated to none. At each density, rigid molecules with extended chains were packed from random starts, the learned potential PET-MAD-S with D3 relaxed and varied the best of those, and DFT relaxed the lowest few. The free molecule is the lowest of up to four conformers, with its chain extended. A second search on the potential began from the lowest arrangements of the heads and their protons that it had found with ethyl tails.", "known_errors": "This kind of calculation missed our marks against measured monolayers, each of which was compared at its measured density, or else at the one with the lowest energy per molecule. For 33 layers the change of work function was off by 0.5 to 0.6 eV (69 to 87%, by the functional), mostly too negative, which is about as poor as guessing one value. Only 8 of those were measured from a clean face, and there rev-vdW-DF2 was off by 0.4 eV (56%). The tilts of 22 were off by 23° (109%), mostly too large. The thicknesses of 13 were off by 18%, and the densities of 18 by 19%, both mostly too small. The energies are unchecked. A second, harder search of 55 random layers found a packing over 0.1 eV lower for 3 of them, by up to 0.3 eV (16%). It moved their changes of work function, which depend strongly on the packing, by about 0.14 eV (12%) on average, and by up to 1.6 eV. Finer k-points moved 16 layers' energies by at most 0.02 eV (0.3% on average). The layer is a perfect crystal with at most three molecules in its cell, on a flat face. So small a cell can space the heads unevenly, which overstates a layer's crowding. A real layer has disordered chains, domains and pinholes, and may rebuild the face, as thiolates do on Cu, Ag and Au by binding adatoms. The search started from the stated form of the head, with acidic protons free to move, so another form may be lower. No barrier to forming the layer, or to its falling apart, was calculated. The energies leave out the entropy that a gas loses on binding, and any solvent, so they don't by themselves say which density forms. ", "face": {"name": "bare rutile GeO₂(110)", "made": "The slab was cut from the bulk crystal, with 4 trilayers, of which the lowest 2 are held. Its back is bare and relaxed. It keeps the lattice constants of r²SCAN+rVV10, and was relaxed again in each layer's own cell.", "caveat": "Binding on this face changes with the number of layers. On the bare slab, split water is bound about 0.1 eV (7%) more weakly than with five or six."}, "molecule": {"formula": "C₄H₁₁O₃P", "smiles": "OP(=O)(O)CCCC", "R": "butyl"}, "equation": "R–PO(OH)₂ → RPO₃H* + H*", "notation": "* marks what is on the face, and a negative energy is downhill from the clean face and the gas. The H* is on one of the face's anions. A tilt is from the face's normal, and the thickness runs from the clean face's highest atom to each molecule's highest, both other than H, and is averaged over the cell's molecules. The change of work function is that of the vacuum level over the face, against that under the slab. It leaves out band bending.", "layers": [{"molecules_per_nm²": 4.2, "area_per_molecule_Å²": 23.8, "molecules_in_the_cell": 3, "k_points": "3×2", "energy_of_the_equation_per_molecule_eV": {"rev-vdW-DF2": -2.64, "r²SCAN+rVV10": -3.01, "optB88-vdW": -2.9, "BEEF-vdW": -1.89}, "energy_per_area_in_rev-vdW-DF2_eV_per_nm²": -11.1, "change_of_work_function_eV": {"rev-vdW-DF2": -2.65, "r²SCAN+rVV10": -2.71, "optB88-vdW": -2.65, "BEEF-vdW": -2.61}, "tilt_of_each_tail_degrees": [44, 67, 45], "thickness_Å": 5.7, "gauche_bonds_within_the_cell's_tails": 0, "each_molecule's_bonds_to_the_face_Å": ["O–Ge 1.94, O–Ge 2.00", "none", "O–Ge 1.95, O–Ge 1.99"], "packings_relaxed_with_the_potential": 477, "DFT's_other_packings_above_it_eV_per_molecule": [0.01, 0.13], "notes_on_the_results": {"doubts": ["Not every molecule has a bond to the face, going by distances.", "Protons moved as it relaxed. In each cell the molecules have given 2 to the face, where by the equation they give 3. The values are of the relaxed structure."]}}, {"molecules_per_nm²": 3.74, "area_per_molecule_Å²": 26.8, "molecules_in_the_cell": 2, "k_points": "2×3", "energy_of_the_equation_per_molecule_eV": {"rev-vdW-DF2": -2.78, "r²SCAN+rVV10": -3.2, "optB88-vdW": -3.03, "BEEF-vdW": -2.06}, "energy_per_area_in_rev-vdW-DF2_eV_per_nm²": -10.4, "change_of_work_function_eV": {"rev-vdW-DF2": -2.22, "r²SCAN+rVV10": -2.27, "optB88-vdW": -2.21, "BEEF-vdW": -2.16}, "tilt_of_each_tail_degrees": [55, 12], "thickness_Å": 6.0, "gauche_bonds_within_the_cell's_tails": 0, "each_molecule's_bonds_to_the_face_Å": ["O–Ge 1.93", "O–Ge 1.89, O–Ge 1.98"], "packings_relaxed_with_the_potential": 476, "DFT's_other_packings_above_it_eV_per_molecule": [0.0, 0.03], "doubts": ["Some of these results are doubtful; see the notes after them."], "notes_on_the_results": {"doubts": ["A proton has passed between the cell's heads, which hold 0 and 2 acidic H, so the equation gives only their average form."]}}, {"molecules_per_nm²": 2.8, "area_per_molecule_Å²": 35.7, "molecules_in_the_cell": 1, "k_points": "3×3", "energy_of_the_equation_per_molecule_eV": {"rev-vdW-DF2": -3.22, "r²SCAN+rVV10": -3.7, "optB88-vdW": -3.47, "BEEF-vdW": -2.43}, "energy_per_area_in_rev-vdW-DF2_eV_per_nm²": -9.0, "change_of_work_function_eV": {"rev-vdW-DF2": -2.36, "r²SCAN+rVV10": -2.42, "optB88-vdW": -2.36, "BEEF-vdW": -2.31}, "tilt_of_each_tail_degrees": [69], "thickness_Å": 4.1, "gauche_bonds_within_the_cell's_tails": 0, "each_molecule's_bonds_to_the_face_Å": ["O–Ge 1.95, O–Ge 2.00"], "packings_relaxed_with_the_potential": 235, "DFT's_other_packings_above_it_eV_per_molecule": [0.04, 0.12]}], "between_the_densities": {"molecules_per_nm²_with_the_lowest_energy_per_molecule": {"rev-vdW-DF2": 2.8, "r²SCAN+rVV10": 2.8, "optB88-vdW": 2.8, "BEEF-vdW": 2.8}, "one_density_is_within_0.05_eV_of_the_lowest_in_every_method": true, "energy_of_each_added_molecule_eV": {"from 2.80 to 3.74 per nm²": {"rev-vdW-DF2": -1.5, "r²SCAN+rVV10": -1.7, "optB88-vdW": -1.7, "BEEF-vdW": -0.9}, "from 3.74 to 4.20 per nm²": {"rev-vdW-DF2": -1.5, "r²SCAN+rVV10": -1.5, "optB88-vdW": -1.8, "BEEF-vdW": -0.5}}, "note": "An added molecule's energy is a small difference between two layers, which magnifies their errors several times."}, "structure_of_one_layer": {"molecules_per_nm²": 3.74, "cell_Å": [[6.976, 5.041, 0.0], [-3.643, 5.041, 0.0], [0.0, 0.0, 42.0]], "atoms_Å": ["O 5.15 7.56 1.00 held", "Ge 6.97 5.04 2.46 held", "Ge -0.66 3.36 2.07 held", "O 0.48 1.78 2.16 held", "O -1.81 4.94 2.16 held", "O 5.15 7.56 3.44 held", "O 6.97 5.04 4.26 held", "Ge 5.15 7.56 5.28 held", "Ge 1.16 0.84 5.51 held", "O -1.38 4.35 5.39 held", "O 0.05 2.37 5.39 held", "O 6.97 5.04 6.68 held", "O 5.15 7.56 7.30", "Ge 6.97 5.04 8.63", "Ge -0.67 3.36 8.53", "O 0.45 1.82 8.57", "O -1.78 4.90 8.57", "O 5.15 7.55 9.79", "O 6.96 5.04 10.51", "Ge 5.15 7.57 11.74", "Ge 1.14 0.81 11.76", "O -1.36 4.35 11.69", "O 0.05 2.38 11.74", "O 7.01 5.03 12.98", "O 0.50 4.20 1.00 held", "Ge 2.32 1.68 2.46 held", "Ge 1.67 5.04 2.07 held", "O 2.81 3.46 2.16 held", "O 0.52 6.62 2.16 held", "O 0.50 4.20 3.44 held", "O 2.32 1.68 4.26 held", "Ge 0.50 4.20 5.28 held", "Ge 3.49 2.52 5.51 held", "O 0.95 6.03 5.39 held", "O 2.38 4.05 5.39 held", "O 2.32 1.68 6.68 held", "O 0.50 4.20 7.30", "Ge 2.32 1.68 8.62", "Ge 1.66 5.04 8.52", "O 2.78 3.50 8.59", "O 0.55 6.59 8.60", "O 0.50 4.20 9.76", "O 2.29 1.68 10.52", "Ge 0.50 4.19 11.68", "Ge 3.47 2.54 11.68", "O 0.94 6.05 11.67", "O 2.38 4.06 11.62", "O 2.32 1.75 12.97", "O 2.83 5.88 1.00 held", "Ge 4.65 3.36 2.46 held", "Ge 3.99 6.72 2.07 held", "O 5.13 5.14 2.16 held", "O 2.85 8.31 2.16 held", "O 2.83 5.88 3.44 held", "O 4.65 3.36 4.26 held", "Ge 2.83 5.88 5.28 held", "Ge 5.81 4.20 5.51 held", "O 3.28 7.71 5.39 held", "O 4.70 5.73 5.39 held", "O 4.65 3.36 6.68 held", "O 2.82 5.88 7.30", "Ge 4.65 3.37 8.63", "Ge 3.99 6.73 8.53", "O 5.10 5.18 8.56", "O 2.87 8.27 8.57", "O 2.83 5.89 9.77", "O 4.67 3.40 10.54", "Ge 2.82 5.88 11.69", "Ge 5.85 4.22 11.80", "O 3.27 7.69 11.76", "O 4.69 5.74 11.81", "O 4.58 3.39 13.01", "O 6.97 6.52 15.01", "P 5.53 7.12 14.99", "O 5.09 7.72 13.66", "O 4.54 5.96 15.38", "C 5.49 8.38 16.27", "C 4.08 8.70 16.79", "C 4.11 9.87 17.78", "C 2.73 10.15 18.39", "H 3.82 5.84 14.66", "H 5.95 9.28 15.83", "H 6.14 8.04 17.09", "H 3.66 7.81 17.28", "H 3.41 8.95 15.95", "H 4.49 10.77 17.26", "H 4.83 9.64 18.59", "H 2.76 11.02 19.06", "H 1.99 10.34 17.60", "H 2.38 9.29 18.98", "O 2.67 5.75 13.66", "P 1.36 5.26 14.43", "O 0.49 6.46 14.79", "O 0.58 4.23 13.57", "C 1.93 4.32 15.87", "C 1.94 5.08 17.20", "C 2.48 4.21 18.34", "C 2.58 4.97 19.66", "H -0.80 6.48 13.79", "H 2.94 3.93 15.63", "H 1.28 3.43 15.92", "H 0.91 5.42 17.44", "H 2.56 5.98 17.11", "H 3.47 3.82 18.05", "H 1.83 3.32 18.46", "H 2.96 4.34 20.47", "H 3.25 5.84 19.56", "H 1.59 5.36 19.97", "H 7.04 5.82 14.23", "H 4.76 2.78 13.78"]}, "run_times": ["rev-vdW-DF2 relaxation of a molecule in VASP, with the learned potential PET-MAD-S choosing the steps, 4 runs (19 atoms): 325 to 1,616 s each on 32 vCPUs (AMD EPYC).", "single points of a molecule in VASP, in rev-vdW-DF2, optB88-vdW, BEEF-vdW (19 atoms): 177 s on 32 vCPUs (Intel Xeon).", "single points of a molecule in VASP, in r²SCAN+rVV10 (19 atoms): 283 s on 32 vCPUs (AMD EPYC).", "search over packings with the learned potential PET-MAD-S and D3, 20 runs (98 to 153 atoms): 779 to 2,984 s each on 32 vCPUs (AMD EPYC, Intel Xeon).", "rev-vdW-DF2 relaxation in VASP, with the learned potential PET-MAD-S choosing the steps, 16 runs (67 to 153 atoms): 468 to 3,022 s each on 32 vCPUs (AMD EPYC, Intel Xeon).", "single points in VASP, in rev-vdW-DF2, optB88-vdW, BEEF-vdW, 5 runs (67 to 153 atoms): 900 to 2,529 s each on 32 vCPUs (AMD EPYC, Intel Xeon).", "single points in VASP, in r²SCAN+rVV10, 6 runs (48 to 153 atoms): 466 to 2,339 s each on 32 vCPUs (AMD EPYC, Intel Xeon).", "single points in VASP, in rev-vdW-DF2, with spin, 3 runs (67 to 153 atoms): 415 to 1,860 s each on 32 vCPUs (AMD EPYC).", "search over packings with the learned potential PET-MAD-S and D3, 10 runs (61 to 67 atoms): 336 to 678 s each on 16 vCPUs (AMD EPYC).", "rev-vdW-DF2 relaxation in VASP, with the learned potential PET-MAD-S choosing the steps, 3 runs (48 atoms): 533 to 705 s each on 16 vCPUs (AMD EPYC).", "single points in VASP, in rev-vdW-DF2, optB88-vdW, BEEF-vdW (48 atoms): 926 s on 16 vCPUs (AMD EPYC)."]}